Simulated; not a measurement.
{"formula": "Mg3Ta6O11", "space_group": "P-3m1", "property": "infrared spectrum", "method": {"name": "r²SCAN, from the harmonic vibrations at Γ and the Born charges", "program": "dft", "known_error": "In our tests of r²SCAN on 200 measured infrared and Raman lines of 41 crystals, half of the frequencies were within 1.6% and nine in ten within 7%, soft ones worst, but no intensity was compared with a measurement."}, "notes": ["By symmetry, the optical modes are 6A1g + 8Eg, seen in Raman spectra alone; 8A2u + 11Eu, seen in infrared spectra alone; and 3A1u + 2A2g, seen in neither.", "Only a few kinds of bond are examined in naming a mode's motion, so it may also stretch others.", "The lines are at their harmonic, transverse frequencies. Stability away from Γ wasn't calculated. Intensities are areas, averaged over directions and for a mole of the formula as it's written. A relative one has the largest as 100, and is null where symmetry forbids the line. Brackets give the direction of the field that is absorbed. Only the main shares of the kinetic energy are given.", "The values leave out spin–orbit coupling.", "The remaining notes are on the crystal's structure and ground state.", "With spin–orbit coupling a gap in r²SCAN is usually too narrow, so it needn't be nearer the real one than the gap without."], "caution": "Some of these results are doubtful; see the notes after them.", "structure": {"cell": {"a": 6.043, "c": 7.466}, "sites": [["Mg", "1a", 0, 0, 0], ["Mg", "2d", "1/3", "2/3", 0.0744], ["Ta", "6i", 0.1532, 0.8468, 0.6519], ["O", "2d", "1/3", "2/3", 0.8091], ["O", "3f", 0.5, 0, 0.5], ["O", "6i", 0.1563, 0.8437, 0.1725]], "relaxed_in": "r²SCAN", "starting_structure": "a guess, made by putting other elements into another crystal's structure, and relaxing or resizing it with learned potentials"}, "values": {"infrared_active_lines": 19, "strongest_line_cm-1": 610, "its_intensity_km_per_mol": 4085, "total_intensity_km_per_mol": 16628, "highest_polar_longitudinal_frequency_cm-1": 726, "lines": [{"frequency_cm-1": 116, "symmetry": "A2g", "relative_intensity": null, "raman_active": false, "kinetic_energy": "Ta 97%"}, {"frequency_cm-1": 124, "symmetry": "Eg", "relative_intensity": null, "raman_active": true, "kinetic_energy": "Ta 93%"}, {"frequency_cm-1": 152, "symmetry": "A1u", "relative_intensity": null, "raman_active": false, "kinetic_energy": "Ta 98%"}, {"frequency_cm-1": 169, "symmetry": "Eu (⊥ c)", "relative_intensity": 0, "raman_active": false, "kinetic_energy": "Ta 89%"}, {"frequency_cm-1": 173, "symmetry": "Eg", "relative_intensity": null, "raman_active": true, "kinetic_energy": "Ta 97%"}, {"frequency_cm-1": 210, "symmetry": "Eu (⊥ c)", "relative_intensity": 0, "raman_active": false, "kinetic_energy": "Mg 62%, O 22%, Ta 16%"}, {"frequency_cm-1": 223, "symmetry": "Eg", "relative_intensity": null, "raman_active": true, "kinetic_energy": "Ta 85%"}, {"frequency_cm-1": 224, "symmetry": "Eu (⊥ c)", "relative_intensity": 0, "raman_active": false, "kinetic_energy": "Ta 96%"}, {"frequency_cm-1": 228, "symmetry": "A1g", "relative_intensity": null, "raman_active": true, "kinetic_energy": "Ta 94%"}, {"frequency_cm-1": 236, "symmetry": "A2u (∥ c)", "relative_intensity": 0, "raman_active": false, "kinetic_energy": "Ta 86%"}, {"frequency_cm-1": 270, "symmetry": "A1g", "relative_intensity": null, "raman_active": true, "kinetic_energy": "Ta 51%, Mg 37%"}, {"frequency_cm-1": 275, "symmetry": "Eu (⊥ c)", "relative_intensity": 9, "raman_active": false, "kinetic_energy": "O 96%"}, {"frequency_cm-1": 296, "symmetry": "A2u (∥ c)", "relative_intensity": 8, "raman_active": false, "kinetic_energy": "O 60%, Mg 32%"}, {"frequency_cm-1": 297, "symmetry": "Eg", "relative_intensity": null, "raman_active": true, "kinetic_energy": "Mg 47%, O 38%"}, {"frequency_cm-1": 310, "symmetry": "A1g", "relative_intensity": null, "raman_active": true, "kinetic_energy": "Ta 48%, Mg 43%"}, {"frequency_cm-1": 347, "symmetry": "A2u (∥ c)", "relative_intensity": 0, "raman_active": false, "kinetic_energy": "O 49%, Mg 40%"}, {"frequency_cm-1": 353, "symmetry": "Eu (⊥ c)", "relative_intensity": 1, "raman_active": false, "kinetic_energy": "Mg 90%", "motion": "stretches Mg–O"}, {"frequency_cm-1": 360, "symmetry": "Eg", "relative_intensity": null, "raman_active": true, "kinetic_energy": "O 94%", "motion": "stretches Ta–O"}, {"frequency_cm-1": 376, "symmetry": "Eu (⊥ c)", "relative_intensity": 89, "raman_active": false, "kinetic_energy": "O 93%", "motion": "stretches Ta–O"}, {"frequency_cm-1": 381, "symmetry": "A2g", "relative_intensity": null, "raman_active": false, "kinetic_energy": "O 97%", "motion": "stretches Ta–O"}, {"frequency_cm-1": 390, "symmetry": "A2u (∥ c)", "relative_intensity": 0, "raman_active": false, "kinetic_energy": "O 48%, Mg 43%"}, {"frequency_cm-1": 403, "symmetry": "Eg", "relative_intensity": null, "raman_active": true, "kinetic_energy": "O 73%, Mg 23%"}, {"frequency_cm-1": 404, "symmetry": "Eu (⊥ c)", "relative_intensity": 10, "raman_active": false, "kinetic_energy": "O 81%, Mg 18%", "motion": "stretches Mg–O and Ta–O"}, {"frequency_cm-1": 406, "symmetry": "A1u", "relative_intensity": null, "raman_active": false, "kinetic_energy": "O 98%", "motion": "stretches Ta–O"}, {"frequency_cm-1": 435, "symmetry": "A2u (∥ c)", "relative_intensity": 60, "raman_active": false, "kinetic_energy": "O 59%, Mg 40%", "motion": "stretches Mg–O and Ta–O"}, {"frequency_cm-1": 438, "symmetry": "Eu (⊥ c)", "relative_intensity": 6, "raman_active": false, "kinetic_energy": "O 96%", "motion": "stretches Ta–O"}, {"frequency_cm-1": 472, "symmetry": "Eg", "relative_intensity": null, "raman_active": true, "kinetic_energy": "O 87%", "motion": "stretches Ta–O"}, {"frequency_cm-1": 479, "symmetry": "Eu (⊥ c)", "relative_intensity": 18, "raman_active": false, "kinetic_energy": "O 96%", "motion": "stretches Ta–O"}, {"frequency_cm-1": 487, "symmetry": "A1g", "relative_intensity": null, "raman_active": true, "kinetic_energy": "O 97%", "motion": "stretches Mg–O"}, {"frequency_cm-1": 495, "symmetry": "A2u (∥ c)", "relative_intensity": 0, "raman_active": false, "kinetic_energy": "O 85%", "motion": "stretches Ta–O and Mg–O"}, {"frequency_cm-1": 538, "symmetry": "A1g", "relative_intensity": null, "raman_active": true, "kinetic_energy": "O 82%, Mg 18%", "motion": "stretches Mg–O"}, {"frequency_cm-1": 550, "symmetry": "A2u (∥ c)", "relative_intensity": 22, "raman_active": false, "kinetic_energy": "O 86%", "motion": "stretches Ta–O and Mg–O"}, {"frequency_cm-1": 558, "symmetry": "A1u", "relative_intensity": null, "raman_active": false, "kinetic_energy": "O 100%", "motion": "stretches Ta–O"}, {"frequency_cm-1": 585, "symmetry": "Eu (⊥ c)", "relative_intensity": 50, "raman_active": false, "kinetic_energy": "O 98%", "motion": "stretches Ta–O"}, {"frequency_cm-1": 597, "symmetry": "Eg", "relative_intensity": null, "raman_active": true, "kinetic_energy": "O 94%", "motion": "stretches Ta–O and Mg–O"}, {"frequency_cm-1": 610, "symmetry": "Eu (⊥ c)", "relative_intensity": 100, "raman_active": false, "kinetic_energy": "O 94%", "motion": "stretches Ta–O"}, {"frequency_cm-1": 630, "symmetry": "A2u (∥ c)", "relative_intensity": 34, "raman_active": false, "kinetic_energy": "O 96%", "motion": "stretches Ta–O and Mg–O"}, {"frequency_cm-1": 699, "symmetry": "A1g", "relative_intensity": null, "raman_active": true, "kinetic_energy": "O 95%", "motion": "stretches Ta–O"}]}, "ground_state": {"method": "r²SCAN", "program": "dft", "energy_above_hull_meV_per_atom": 6, "magnetic_order": "none"}, "notes_on_the_results": {"notes": ["The second strongest line, at 376 cm⁻¹, is 89% as strong as the strongest, so a small error could make them change places.", "The Born charges, as means over directions and each element's atoms, are 2.45 for Mg, 2.89 for Ta and −2.24 for O. A line's dipole needn't follow from the mean Born charges, since their principal values run from 1.17 to 3.93 for Mg, from 2.10 to 4.05 for Ta and from −5.35 to −0.58 for O.", "The remaining notes are on the crystal's structure and ground state.", "At its size, the gap in r²SCAN is typically 20 to 40% too narrow, by our tests, and can be under half the real one."]}, "run_times": {"this_property": ["r²SCAN DFPT Γ-point phonons, permittivity and Born charges with their ground state (20 atoms, 5×5×5 k-mesh, further k-points of its own for the field's response): 62 s on 16 vCPUs (AMD EPYC)."]}}